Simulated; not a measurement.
{"material": "Cmcm Nb₂B₃(010) on P-1 HfZrO₄(001) [baddeleyite (001)]", "family": "metals on semiconductors and insulators", "design": {"substrate": "HfZrO4", "film": "Nb2B3", "fit": 1}, "method": "One abrupt interface between two stoichiometric slabs in vacuum, at 0 K, with the film strained to the substrate. Indices are on the axes of each space group's standard setting. Each crystal was relaxed beforehand in r²SCAN+rVV10 in VASP. The learned potential PET-MAD ranked its faces and endings, and with D3 chose the arrangement, and but for magnetic metals and some other magnets set the film's thinning and inner displacements and each slab's far face, which DFT holds as they are. r²SCAN+rVV10 in our DFT code (PAW, 480 eV, dipole correction) relaxed up to 6 Å on each side of the interface, and the same atoms of each slab alone, for up to three pairs of endings. The values are those of the pair with the highest work of separation less the cost of its two cuts, which is the potential's less what the bare slabs gain in DFT. Band edges are those of the unstrained bulk crystals in HSE06, plus any spin–orbit shift from r²SCAN in VASP, lined up by the atoms' potentials in each slab's middle, and followed to the interface along any field there.", "check_against_measurements": {"summary": "The barriers were compared with published measurements on 249 pairs, whatever face was measured and with a pair's two barriers related by its measured gap, and were 0.45 eV off for electrons and 0.53 for holes (root mean square), with the largest misses on wide gaps. Their differences between two substrates under one metal beat predicting none, though for electrons only narrowly without the gaps of over 5 eV, but those between two metals on one substrate didn't: they were 0.44 eV off against 0.38, though 70% of those measured at 0.2 eV or more had the right sign. The works were compared with those of 62 pairs, mostly from liquid drops on ceramics or glass and then raised by 28% (the median by which the solid metals' calculated surface energies exceed their liquids' measured surface tensions), and were 0.76 J/m² too high on average, most of all on nitrides, SiC and diamond, and their differences were worse than predicting none (1.04 against 0.54 J/m²). The dipole is unchecked. Where two metals' barriers were calculated to differ by 0.65 eV or more, the measured difference was typically a third of that, so a ranking of metals is the calculation's, and may not hold in real contacts. The 25 electron barriers that were calculated at 0.6 eV or less, with 1.5 eV or more for holes, were 0.5 eV too low on average. About a fifth of the library was added after this comparison: most of its magnets, ordered alloys and semimetals, every crystal of over 24 atoms, and those with Pr, Nd or a noble gas. Eleven electron barriers with those metals, seven of them Cr's, were then 0.77 eV off, or 0.43 without Cr on BN, which was 2.2 eV too low. Three more were stopped unfinished.", "properties": {"electron barrier": {"bar": "missed, with an error in a change of substrate of 0.63 eV, against a bar of 0.40 and 1.31 for predicting no change", "least_change_taken_as_resolved": "0.65 eV"}, "hole barrier": {"bar": "missed, with an error in a change of substrate of 0.80 eV, against a bar of 0.40 and 1.71 for predicting no change", "least_change_taken_as_resolved": "0.8 eV"}}, "failed": {"a barrier's change between two metals on one substrate": "an error of 0.44 eV, against a bar of 0.40 and 0.38 for predicting no change", "work of separation": "an error in a change of 1.04 J/m², against a bar of 0.45 and 0.54 for predicting no change"}}, "known_limit": "An outer plane is only partly filled on HfZrO₄(001) (which keeps O of a plane of O₂). Such a face's bare levels may be far from a real surface's, and so may the line-up where the crystals hardly bond. Against measurements of liquid metals on crystals with a gap, this method's works of separation did worse than predicting no change. They are those of ideal, clean faces, and can be many times the measured ones, above all on diamond, SiC and nitrides.", "warnings": ["HfZrO₄ is a small ordered cell, which stands for a crystal whose mixed atoms are usually disordered. Its gap and band edges may differ from a random one's by a few tenths of an eV.", "Nothing tests whether the two crystals would react, or whether this interface could be grown. Other faces, endings or oxygen contents can give very different values."], "substrate": {"formula": "HfZrO4", "space_group": "P-1", "lattice_lengths_A": [5.118, 5.194, 5.295], "face": "(001)", "cells_in_the_ending": 1, "outer_planes_before_relaxing": "O, ZrO at 0.8 Å, HfO at 1.6 Å, O₂ at 2.5 Å", "hse06_gap_eV": 5.37, "r2scan_rvv10_gap_without_spin_orbit_coupling_eV": 4.29, "spin_orbit_coupling_included": true, "bare_ionisation_energy_eV": 8.3, "bare_electron_affinity_eV": 2.93}, "film": {"formula": "Nb2B3", "space_group": "Cmcm", "lattice_lengths_A": [3.302, 19.476, 3.123], "face": "(010)", "cells_in_the_ending": 1, "outer_planes_before_relaxing": "Nb, B at 0.7 Å, B at 1.7 Å, Nb at 2.6 Å", "note": "The lattice lengths are the unstrained crystal's, and the bare levels the strained film's.", "bare_work_function_eV": 4.04}, "fit": "5 cells of Nb₂B₃(010) on 2 of HfZrO₄(001), with [102] along [1-10], in 53.2 Å² and 196 atoms; the film is strained by +3.8% and −0.6% in the plane and −0.5% along its normal", "values": {"electron_barrier_eV": 1.52, "hole_barrier_eV": 3.84, "work_of_separation_J_per_m2": 2.43, "shortest_distance_across_A": 1.98, "interface_dipole_eV": -0.42}, "standard_errors": {"work_of_separation_J_per_m2": 0.01, "electron_barrier_eV": 0.04, "hole_barrier_eV": 0.04, "interface_dipole_eV": 0.01, "shortest_distance_across_A": 0.02}, "definitions": {"electron_barrier_eV": "The substrate's conduction edge less the Fermi level.", "hole_barrier_eV": "The Fermi level less the substrate's valence edge.", "work_of_separation_J_per_m2": "The energy to part the interface into two relaxed slabs, with the film still strained.", "shortest_distance_across_A": "The shortest distance between an atom of the substrate and one of the film.", "interface_dipole_eV": "How far joining raises the film's levels against the substrate's, from where a common vacuum level puts them.", "standard_errors": "Rough allowances for tied endings, a field in a slab, charge in r²SCAN's bands or a semimetal's gap on the k-mesh. They aren't statistical, and leave out the method's own error."}, "search": ["the learned potential PET-MAD, with D3's dispersion, relaxed 32 placings of 2 pairs of endings, and has a work of separation of 2.46 J/m² for this one", "HfZrO₄ ends, before relaxing and in one cell of its face, in O, ZrO at 0.8 Å, HfO at 1.6 Å, O₂ at 2.5 Å", "Nb₂B₃ ends, before relaxing and in one cell of its face, in Nb, B at 0.7 Å, B at 1.7 Å, Nb at 2.6 Å", "HfZrO₄'s indices are on its ordered cell's axes, and its (001) is the (001) face of its parent baddeleyite"], "other_endings": ["in the same DFT with HfZrO₄ ending in O, HfO at 0.8 Å, ZrO at 1.5 Å, O₂ at 2.5 Å, which ranks 0.02 J/m² behind: electron barrier 1.44 eV, hole barrier 3.93 eV, dipole −0.39 eV and work of separation 2.46 J/m² (its joined cell's furthest atom, of O, moved 1.10 Å)", "another pair of endings ties with the first, in this ranking or in the potential's alone, so its values could have come first"], "bonding": "shortest distance across 1.98 Å (Nb–O, the film's atom first); contacts within 1.17 times their covalent radii and 0.7 Å of both atoms' shortest: Nb–O 11.3 per nm² at 1.98–2.36 Å, Nb–Zr 1.9 per nm² at 2.86 Å", "structure": {"cell_A": [[-5.106, 5.194, 0.0], [-5.131, -5.194, 0.0], [0.0, 0.0, 53.76]], "symbols": "O O Zr Hf O O O O Hf Zr O O O O Zr Hf O O O O Hf Zr O O O O Zr Hf O O O O Hf Zr O O O O Zr Hf O O O O Hf Zr O O O O Zr Hf O O O O Hf Zr O O O O Zr Hf O O O O Hf Zr O O O O Zr Hf O O O O Hf Zr O O O O Zr Hf O O O O Hf Zr O O Nb B B Nb B B Nb B B Nb Nb B B Nb B B Nb B B Nb Nb B B Nb B B Nb B B Nb Nb B B Nb B B Nb B B Nb Nb B B Nb B B Nb B B Nb Nb B B Nb B B Nb B B Nb Nb B B Nb B B Nb B B Nb Nb B B Nb B B Nb B B Nb Nb B B Nb B B Nb B B Nb Nb B B Nb B B Nb B B Nb", "substrate_atoms": 96, "positions_from_the_learned_potential_A": [[-7.44, -1.47, 7.17], [-5.14, -4.12, 7.52], [-8.68, -0.18, 8.07], [-6.31, -2.71, 8.35], [-4.76, 3.68, 8.83], [-2.76, 1.36, 9.24], [-7.5, -1.19, 9.74], [-5.56, -3.47, 10.28], [-3.85, 2.86, 10.66], [-1.61, 0.26, 11.04], [-5.05, 4.31, 11.4], [-3.2, 1.36, 12.0], [-7.86, -1.33, 12.31], [-0.9, 0.89, 12.99], [-9.41, -0.19, 13.27], [-7.2, -2.78, 13.7], [-5.47, -1.71, 13.97], [-3.63, 1.3, 14.68], [-8.27, -1.25, 14.89], [-6.44, -3.44, 15.6], [-4.7, 2.83, 15.87], [-2.49, 0.24, 16.3], [-5.88, -0.85, 16.58], [-4.07, 1.37, 17.29], [-8.69, -1.33, 17.5], [-1.76, 0.88, 18.22], [-5.15, -0.21, 18.49], [-2.93, 2.4, 18.92], [-6.34, -1.72, 19.2], [-4.5, 1.28, 19.9], [-4.0, 3.93, 20.12], [-2.18, 1.75, 20.82], [-5.58, -2.38, 21.1], [-3.36, 0.23, 21.52], [-6.75, -0.86, 21.8], [-4.94, 1.33, 22.5], [-4.43, 3.83, 22.76], [-2.58, 0.95, 23.42], [-6.07, -0.3, 23.73], [-3.89, 2.3, 24.18], [-7.31, -1.77, 24.57], [-5.27, -3.89, 25.07], [-4.85, 3.96, 25.4], [-3.13, 1.57, 26.15], [-6.5, -2.7, 26.29], [-4.83, 0.22, 26.79], [-7.01, -0.73, 27.0], [-0.77, 0.33, 27.35], [-2.32, -1.47, 7.17], [-5.13, 1.07, 7.52], [-3.56, -0.18, 8.07], [-6.3, 2.48, 8.35], [-4.77, -1.52, 8.83], [-7.87, 1.36, 9.24], [-2.38, -1.19, 9.74], [-5.55, 1.72, 10.28], [-3.86, -2.34, 10.66], [-6.73, 0.26, 11.04], [-5.06, -0.89, 11.4], [-8.32, 1.36, 12.0], [-2.74, -1.33, 12.31], [-6.02, 0.89, 12.99], [-4.29, -0.19, 13.27], [-7.19, 2.41, 13.7], [-5.46, 3.48, 13.97], [-8.75, 1.3, 14.68], [-3.15, -1.25, 14.89], [-6.43, 1.76, 15.6], [-4.72, -2.37, 15.87], [-7.61, 0.24, 16.3], [-5.87, 4.34, 16.58], [-4.09, -3.83, 17.29], [-3.58, -1.33, 17.5], [-6.88, 0.88, 18.22], [-5.14, 4.99, 18.49], [-2.95, -2.79, 18.92], [-6.32, 3.47, 19.2], [-4.51, -3.91, 19.9], [-4.01, -1.26, 20.12], [-7.29, 1.75, 20.82], [-5.57, 2.82, 21.1], [-8.47, 0.23, 21.52], [-1.63, -0.86, 21.8], [-4.92, -3.83, 22.51], [-4.43, -1.35, 22.77], [-7.76, 0.88, 23.53], [-0.84, -0.15, 23.66], [-3.77, -2.73, 24.18], [-2.17, -1.46, 24.59], [-5.4, 1.15, 24.99], [-4.97, -1.36, 25.39], [-8.16, 2.0, 26.24], [-6.67, 3.55, 26.53], [-8.9, 0.17, 26.56], [-3.16, -0.77, 27.54], [-5.67, 2.04, 27.32], [-4.76, -0.1, 46.59], [-3.74, -2.18, 45.91], [-5.27, -1.66, 44.95], [-3.22, -0.62, 44.05], [-5.27, -1.66, 43.17], [-3.74, -2.18, 42.28], [-4.76, -0.1, 41.41], [-3.74, -2.17, 40.51], [-5.27, -1.66, 39.54], [-3.22, -0.62, 38.82], [-5.27, -1.66, 36.98], [-3.22, -0.62, 36.27], [-4.76, -0.1, 35.3], [-3.74, -2.17, 34.4], [-4.76, -0.1, 33.52], [-3.23, -0.62, 32.62], [-4.22, 1.45, 31.75], [-3.23, -0.62, 30.81], [-4.79, -0.08, 29.88], [-2.57, 0.84, 29.09], [-5.79, -3.22, 46.59], [-9.88, -0.1, 45.91], [-1.17, 0.42, 44.95], [-4.26, -3.73, 44.05], [-1.17, 0.42, 43.17], [-9.88, -0.1, 42.28], [-5.79, -3.21, 41.41], [-9.87, -0.1, 40.51], [-1.17, 0.42, 39.54], [-4.25, -3.73, 38.82], [-1.17, 0.42, 36.98], [-4.25, -3.73, 36.27], [-5.79, -3.21, 35.3], [-9.87, -0.1, 34.4], [-5.79, -3.21, 33.52], [-4.26, -3.74, 32.64], [-5.27, -1.65, 31.72], [-4.26, -3.73, 30.85], [-5.79, -3.18, 29.94], [-3.76, -2.12, 29.11], [-1.69, -1.14, 46.59], [-5.78, 1.98, 45.91], [-7.31, 2.5, 44.95], [-5.26, 3.54, 44.05], [-7.31, 2.5, 43.17], [-5.78, 1.98, 42.28], [-1.69, -1.14, 41.41], [-5.77, 1.98, 40.51], [-7.31, 2.5, 39.54], [-5.26, 3.54, 38.82], [-7.31, 2.5, 36.98], [-5.26, 3.54, 36.27], [-1.69, -1.14, 35.3], [-5.77, 1.98, 34.4], [-1.69, -1.13, 33.53], [-5.25, 3.54, 32.65], [-1.18, 0.43, 31.76], [-5.24, 3.54, 30.89], [-1.67, -1.18, 29.98], [-9.94, -0.07, 29.22], [-7.83, 0.94, 46.59], [-6.81, -1.14, 45.91], [-8.34, -0.62, 44.95], [-6.29, 0.42, 44.05], [-8.34, -0.62, 43.17], [-6.81, -1.14, 42.28], [-7.82, 0.94, 41.41], [-6.81, -1.14, 40.51], [-8.34, -0.62, 39.54], [-6.29, 0.42, 38.82], [-8.34, -0.62, 36.98], [-6.29, 0.42, 36.27], [-7.83, 0.94, 35.3], [-6.81, -1.14, 34.4], [-7.82, 0.94, 33.53], [-6.29, 0.42, 32.64], [-7.33, 2.5, 31.76], [-6.31, 0.4, 30.84], [-7.84, 0.97, 29.92], [-5.75, 1.99, 29.28], [-3.73, 3.02, 46.59], [-2.71, 0.94, 45.91], [-4.24, 1.46, 44.95], [-7.32, -2.7, 44.05], [-4.24, 1.46, 43.17], [-2.71, 0.94, 42.28], [-3.72, 3.02, 41.41], [-2.71, 0.94, 40.51], [-4.24, 1.46, 39.54], [-7.32, -2.69, 38.82], [-4.24, 1.46, 36.98], [-7.32, -2.7, 36.27], [-3.73, 3.02, 35.3], [-2.71, 0.94, 34.4], [-3.72, 3.01, 33.52], [-7.32, -2.69, 32.63], [-8.33, -0.62, 31.76], [-7.32, -2.7, 30.82], [-3.7, 3.0, 29.93], [-6.85, -1.12, 29.11]], "relaxed_positions_A": [[-7.44, -1.47, 7.17], [-5.14, -4.12, 7.52], [-8.68, -0.18, 8.07], [-6.31, -2.71, 8.35], [-4.76, 3.68, 8.83], [-2.76, 1.36, 9.24], [-7.5, -1.19, 9.74], [-5.56, -3.47, 10.28], [-3.85, 2.86, 10.66], [-1.61, 0.26, 11.04], [-5.05, 4.31, 11.4], [-3.2, 1.36, 12.0], [-7.86, -1.33, 12.31], [-0.9, 0.89, 12.99], [-9.41, -0.19, 13.27], [-7.2, -2.78, 13.7], [-5.47, -1.71, 13.97], [-3.63, 1.3, 14.68], [-8.27, -1.25, 14.89], [-6.44, -3.44, 15.6], [-4.7, 2.83, 15.87], [-2.49, 0.24, 16.3], [-5.88, -0.85, 16.58], [-4.07, 1.37, 17.29], [-8.69, -1.33, 17.5], [-1.76, 0.88, 18.22], [-5.15, -0.21, 18.49], [-2.93, 2.4, 18.92], [-6.34, -1.72, 19.2], [-4.5, 1.28, 19.9], [-4.0, 3.93, 20.12], [-2.18, 1.75, 20.82], [-5.58, -2.38, 21.1], [-3.36, 0.23, 21.52], [-6.75, -0.86, 21.8], [-4.94, 1.34, 22.47], [-4.43, 3.84, 22.75], [-2.58, 0.94, 23.4], [-6.08, -0.31, 23.74], [-3.89, 2.3, 24.18], [-7.31, -1.78, 24.54], [-5.25, -3.9, 25.06], [-4.85, 3.96, 25.41], [-3.14, 1.56, 26.12], [-6.5, -2.72, 26.3], [-4.83, 0.21, 26.77], [-6.97, -0.7, 26.93], [-0.82, 0.41, 27.36], [-2.32, -1.47, 7.17], [-5.13, 1.07, 7.52], [-3.56, -0.18, 8.07], [-6.3, 2.48, 8.35], [-4.77, -1.52, 8.83], [-7.87, 1.36, 9.24], [-2.38, -1.19, 9.74], [-5.55, 1.72, 10.28], [-3.86, -2.34, 10.66], [-6.73, 0.26, 11.04], [-5.06, -0.89, 11.4], [-8.32, 1.36, 12.0], [-2.74, -1.33, 12.31], [-6.02, 0.89, 12.99], [-4.29, -0.19, 13.27], [-7.19, 2.41, 13.7], [-5.46, 3.48, 13.97], [-8.75, 1.3, 14.68], [-3.15, -1.25, 14.89], [-6.43, 1.76, 15.6], [-4.72, -2.37, 15.87], [-7.61, 0.24, 16.3], [-5.87, 4.34, 16.58], [-4.09, -3.83, 17.29], [-3.58, -1.33, 17.5], [-6.88, 0.88, 18.22], [-5.14, 4.99, 18.49], [-2.95, -2.79, 18.92], [-6.32, 3.47, 19.2], [-4.51, -3.91, 19.9], [-4.01, -1.26, 20.12], [-7.29, 1.75, 20.82], [-5.57, 2.82, 21.1], [-8.47, 0.23, 21.52], [-1.63, -0.86, 21.8], [-4.93, -3.83, 22.48], [-4.42, -1.35, 22.75], [-7.77, 0.88, 23.52], [-0.83, -0.15, 23.67], [-3.74, -2.7, 24.2], [-2.16, -1.45, 24.61], [-5.4, 1.15, 24.95], [-4.95, -1.37, 25.37], [-8.17, 2.05, 26.28], [-6.65, 3.57, 26.57], [-8.86, 0.18, 26.54], [-3.13, -0.71, 27.55], [-5.65, 2.01, 27.25], [-4.7, -0.11, 46.58], [-3.68, -2.19, 45.9], [-5.22, -1.66, 44.95], [-3.17, -0.62, 44.05], [-5.22, -1.66, 43.17], [-3.68, -2.18, 42.28], [-4.7, -0.1, 41.4], [-3.68, -2.18, 40.5], [-5.22, -1.66, 39.53], [-3.17, -0.62, 38.82], [-5.22, -1.66, 36.98], [-3.17, -0.62, 36.26], [-4.7, -0.1, 35.29], [-3.68, -2.18, 34.39], [-4.7, -0.11, 33.5], [-3.17, -0.62, 32.59], [-4.17, 1.45, 31.71], [-3.18, -0.61, 30.75], [-4.71, -0.1, 29.85], [-2.48, 0.85, 28.99], [-5.73, -3.22, 46.58], [-9.82, -0.11, 45.9], [-1.12, 0.41, 44.95], [-4.2, -3.74, 44.05], [-1.12, 0.41, 43.17], [-9.82, -0.11, 42.28], [-5.73, -3.22, 41.4], [-9.82, -0.1, 40.5], [-1.12, 0.41, 39.53], [-4.2, -3.74, 38.82], [-1.12, 0.41, 36.98], [-4.2, -3.74, 36.26], [-5.73, -3.22, 35.29], [-9.82, -0.1, 34.39], [-5.73, -3.21, 33.51], [-4.2, -3.73, 32.61], [-5.21, -1.65, 31.69], [-4.2, -3.73, 30.81], [-5.74, -3.16, 29.9], [-3.68, -2.17, 29.07], [-1.63, -1.15, 46.58], [-5.72, 1.97, 45.9], [-7.25, 2.49, 44.95], [-5.2, 3.53, 44.05], [-7.25, 2.49, 43.17], [-5.72, 1.97, 42.28], [-1.63, -1.14, 41.4], [-5.72, 1.97, 40.5], [-7.25, 2.49, 39.53], [-5.2, 3.53, 38.82], [-7.25, 2.49, 36.98], [-5.2, 3.53, 36.26], [-1.63, -1.14, 35.29], [-5.72, 1.97, 34.39], [-1.64, -1.13, 33.51], [-5.2, 3.54, 32.62], [-1.13, 0.43, 31.72], [-5.19, 3.55, 30.83], [-1.63, -1.18, 29.93], [-9.9, -0.05, 29.19], [-7.77, 0.93, 46.58], [-6.75, -1.15, 45.9], [-8.29, -0.63, 44.95], [-6.24, 0.41, 44.05], [-8.29, -0.62, 43.17], [-6.75, -1.14, 42.28], [-7.77, 0.94, 41.4], [-6.75, -1.14, 40.5], [-8.28, -0.62, 39.53], [-6.23, 0.41, 38.82], [-8.28, -0.62, 36.98], [-6.23, 0.41, 36.26], [-7.77, 0.93, 35.29], [-6.75, -1.14, 34.39], [-7.77, 0.93, 33.51], [-6.23, 0.41, 32.6], [-7.27, 2.5, 31.71], [-6.24, 0.39, 30.78], [-7.79, 0.97, 29.88], [-5.72, 2.0, 29.23], [-3.67, 3.01, 46.58], [-2.65, 0.93, 45.9], [-4.19, 1.45, 44.95], [-7.27, -2.7, 44.05], [-4.19, 1.45, 43.17], [-2.65, 0.93, 42.28], [-3.67, 3.01, 41.4], [-2.65, 0.93, 40.5], [-4.18, 1.45, 39.53], [-7.27, -2.7, 38.82], [-4.18, 1.45, 36.98], [-7.27, -2.7, 36.26], [-3.67, 3.01, 35.29], [-2.65, 0.94, 34.39], [-3.67, 3.01, 33.51], [-7.27, -2.7, 32.59], [-8.27, -0.63, 31.71], [-7.28, -2.7, 30.77], [-3.66, 3.0, 29.88], [-6.8, -1.14, 29.07]], "largest_force_eV_per_A": 0.035}, "run_times": ["structure search with the learned potential PET-MAD and D3 (196 atoms): 426 s on 16 vCPUs (AMD EPYC).", "r²SCAN+rVV10 potentials and edges of a bulk crystal in our DFT code (12 atoms): 6 s on 16 vCPUs (AMD EPYC).", "HSE06 band edges of a bulk crystal in our DFT code (12 atoms): 9 s on 16 vCPUs (AMD EPYC).", "r²SCAN+rVV10 relaxation of a slab in our DFT code, 5 runs (96 to 196 atoms): 48 to 951 s each on 16 vCPUs (AMD EPYC, Intel Xeon).", "r²SCAN+rVV10 single point of a slab in our DFT code, 2 runs (196 atoms): 375 to 394 s each on 60 vCPUs (AMD EPYC).", "r²SCAN+rVV10 single point of a slab in our DFT code, 2 runs (96 atoms): 106 to 166 s each on 16 vCPUs (AMD EPYC).", "r²SCAN+rVV10 single point of a slab in our DFT code (100 atoms): 472 s on 16 vCPUs (Intel Xeon)."]}